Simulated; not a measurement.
{"material": "amorphous As₃₂Se₆₈", "family": "chalcogenide glasses", "design": {"Ge": 0, "As": 32, "Sb": 0, "Si": 0, "Ga": 0, "chalcogens": {"Se": 100}}, "nominal_atomic_percent": {"As": 32, "Se": 68.0}, "method": "One small cell of this glass, which a learned potential quenched from the melt. r²SCAN-D3 in the DFT code relaxed the atoms without spin, in a cell whose volume the potential had set, and HSE06 was run on the result. A gap lies between a cell's highest filled and lowest empty levels at Γ. The gap without tail states leaves about four orbitals per hundred atoms out of each band. The formation energy is from the elements' crystals, with no correction. The quench is many orders of magnitude faster than any real melt's, and the glass has no hydrogen or pores, so a deposited film may be denser or lighter. This composition may crystallise or unmix when it is really melted. In tests r²SCAN-D3 lowered the potential's resting cells by 20 to 75 meV/atom, so the potential's structures are approximate.", "check_against_measurements": "None of these values has been checked against measurements.", "atoms_in_the_cell": {"As": 26, "Se": 55}, "shows_crystalline_order": false, "formation_energy_ev_per_atom": -0.008, "r2scan_gap_ev": 1.253, "r2scan_gap_without_tail_states_ev": 1.624, "hse06_gap_ev": 1.774, "hse06_gap_without_tail_states_ev": 2.17, "relaxation": {"converged": true, "steps": 36, "energy_change_ev": -3.303, "largest_force_left_ev_per_angstrom": 0.041}, "structure_from_the_learned_potential": {"cubic_cell_side_angstrom": 13.506, "positions_angstrom": {"As": [[11.306, 2.971, 3.021], [11.68, 2.681, 13.238], [10.915, 8.49, 3.314], [5.387, 5.52, 4.398], [0.043, 12.481, 11.551], [2.519, 8.486, 9.912], [6.598, 1.011, 7.425], [3.17, 1.381, 6.898], [11.46, 6.786, 8.014], [7.047, 10.891, 7.302], [0.163, 0.253, 8.37], [0.636, 5.923, 1.989], [0.691, 8.984, 7.13], [3.168, 13.214, 13.251], [5.77, 6.625, 0.657], [2.502, 11.734, 2.744], [13.081, 9.493, 4.02], [5.658, 3.433, 3.026], [13.032, 10.215, 0.705], [10.46, 0.669, 7.062], [8.712, 8.624, 13.196], [5.198, 5.739, 8.042], [6.206, 4.85, 11.06], [0.048, 5.894, 12.064], [8.524, 1.277, 4.344], [6.633, 11.604, 0.393]], "Se": [[5.821, 9.872, 9.142], [9.17, 2.563, 6.292], [11.631, 8.213, 1.024], [5.082, 9.429, 3.748], [3.057, 5.075, 4.834], [1.737, 13.202, 5.801], [11.211, 4.554, 1.197], [1.841, 1.897, 8.851], [1.299, 3.583, 1.61], [3.206, 11.913, 10.898], [1.177, 3.793, 11.811], [4.921, 4.379, 0.916], [11.663, 11.433, 12.651], [12.249, 10.086, 6.196], [11.03, 1.135, 1.472], [0.216, 2.761, 3.518], [10.228, 4.962, 11.008], [0.851, 0.367, 13.367], [11.291, 4.522, 8.952], [3.944, 1.744, 12.213], [7.028, 13.117, 12.05], [2.965, 9.832, 11.908], [6.428, 0.319, 5.102], [9.509, 10.228, 9.887], [7.972, 3.587, 2.792], [0.335, 9.398, 9.473], [11.397, 6.279, 4.2], [1.605, 6.999, 0.048], [12.655, 1.598, 6.644], [12.263, 0.633, 10.34], [6.325, 4.453, 6.323], [6.67, 9.669, 12.454], [3.771, 0.167, 2.198], [7.197, 8.779, 2.892], [6.169, 1.575, 12.995], [8.068, 6.284, 13.45], [3.884, 9.944, 1.793], [4.599, 3.884, 9.486], [8.416, 10.748, 3.365], [10.021, 6.307, 6.085], [7.936, 12.799, 8.486], [2.335, 6.837, 3.465], [9.0, 9.52, 7.711], [3.243, 11.541, 5.041], [7.185, 6.213, 9.316], [10.118, 12.949, 5.018], [4.565, 13.421, 8.165], [9.668, 2.829, 11.888], [8.902, 11.678, 1.239], [0.129, 6.61, 7.023], [3.711, 9.698, 8.14], [1.298, 5.42, 10.085], [9.8, 8.187, 11.02], [4.759, 6.563, 11.944], [12.502, 11.435, 2.733]]}}, "structure_relaxed_by_dft": {"cubic_cell_side_angstrom": 13.506, "positions_angstrom": {"As": [[11.182, 2.91, 2.614], [11.722, 2.329, 12.862], [10.478, 8.38, 3.491], [5.62, 5.409, 4.214], [0.267, 11.656, 11.4], [3.276, 8.234, 9.419], [6.844, 1.407, 7.71], [3.357, 2.26, 7.587], [11.813, 6.412, 7.725], [7.369, 11.222, 7.584], [0.799, 12.907, 7.996], [0.59, 5.744, 2.137], [1.293, 8.077, 6.494], [3.12, 12.961, 13.395], [5.463, 6.733, 0.863], [2.126, 12.469, 3.331], [12.912, 8.905, 3.661], [5.476, 3.237, 2.996], [12.233, 10.009, 0.477], [10.977, 0.605, 6.734], [8.413, 8.868, 0.03], [5.165, 5.72, 7.934], [6.643, 5.667, 10.976], [13.337, 5.86, 12.169], [8.455, 2.178, 4.705], [6.605, 11.917, 0.764]], "Se": [[5.848, 10.776, 9.383], [10.565, 3.104, 6.751], [11.078, 7.858, 1.226], [4.287, 9.67, 4.558], [3.297, 5.202, 4.842], [2.946, 1.611, 5.313], [11.373, 4.348, 0.647], [1.445, 1.558, 8.873], [1.433, 3.514, 1.846], [2.528, 11.693, 10.519], [0.93, 3.838, 11.558], [4.964, 4.327, 0.921], [10.661, 11.355, 12.959], [13.262, 9.8, 5.876], [10.943, 0.958, 1.192], [13.474, 2.792, 3.51], [10.292, 4.449, 10.351], [0.741, 13.342, 13.106], [11.867, 3.925, 8.543], [3.934, 1.291, 12.026], [7.348, 13.105, 12.291], [3.134, 9.616, 11.409], [6.623, 0.816, 5.381], [9.878, 10.021, 10.259], [7.784, 2.594, 2.444], [0.961, 8.646, 8.813], [10.405, 6.02, 4.118], [1.415, 6.884, 0.173], [13.148, 0.106, 5.965], [12.51, 12.805, 9.622], [6.418, 4.461, 6.267], [6.201, 9.793, 13.179], [3.316, 0.602, 1.986], [6.517, 9.182, 4.039], [6.143, 1.555, 12.782], [7.856, 6.581, 0.718], [3.048, 10.297, 2.643], [5.316, 4.07, 9.671], [7.581, 11.292, 4.1], [9.829, 6.416, 6.349], [8.27, 13.19, 8.62], [2.345, 6.874, 3.511], [9.255, 9.778, 7.979], [3.411, 12.763, 5.367], [6.878, 7.051, 9.026], [10.172, 0.419, 4.449], [4.741, 0.455, 8.361], [9.728, 2.46, 11.368], [8.657, 11.476, 2.001], [13.47, 6.03, 6.115], [4.195, 9.906, 7.927], [1.051, 5.74, 10.088], [9.074, 8.02, 11.331], [4.73, 6.674, 12.074], [12.369, 11.024, 2.682]]}}, "run_times": ["a learned potential's quench at 0.5 K/ps in LAMMPS, 4 melts to a run, 4 runs (400 atoms): 6,256 to 6,819 s each on 4 vCPUs (AMD EPYC).", "a learned potential's quench of 6 small cells in LAMMPS (81 atoms): 278 s on 4 vCPUs (AMD EPYC).", "r²SCAN-D3 relaxation, 6 runs (81 to 82 atoms): 177 to 1,015 s each on 16 vCPUs (AMD EPYC, Intel Xeon).", "r²SCAN-D3 single point, 6 runs (81 to 82 atoms): 8 to 16 s each on 16 vCPUs (AMD EPYC).", "HSE06 single point, 6 runs (81 to 82 atoms): 34 to 74 s each on 16 vCPUs (AMD EPYC, Intel Xeon)."]}